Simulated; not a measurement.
{"formula": "LiHCO3", "space_group": "P-1", "property": "orbital make-up of the electronic states", "method": {"name": "r²SCAN+rVV10, with Löwdin's projections of the states", "program": "our DFT code", "known_error": "In our tests on 61 crystals, our DFT code and VASP agreed within 0.05 eV on a centre and 1 point on a share nine times in ten, but another choice of orbitals often changes a share by 10 to 60% of itself, and typically moves a centre by 0.1 eV, or by 0.3 for an early metal's d and 0.7 for a metal's p."}, "notes": ["Our DFT code projects the states on free atoms' orbitals, made orthogonal by Löwdin's method, and our own script averages over energy, so counts and shares are approximate.", "A shell's centre is the mean energy of the middle 80% of its filled states, over all its element's atoms, and its marks are the means around their 10% and 90% points. Its count includes its share of the bonds, so a formally empty shell has one too.", "What a shell has below the lowest energy that is counted, as in the 2s bands of N, O and F, is left out, so its count can be short.", "Energies are from the valence-band top, and states are counted down to −12 eV. A shell may have gaps between its marks, so its centre is a mean and needn't be a level. Weight in a distant band can pull a mark far out, and the centre too.", "The shares of the highest filled and the lowest empty state are means over any states that are degenerate with them. Those within 0.3 eV can differ, since a flatter band nearby can outweigh that state.", "The rest of the states lies in shells that aren't named, such as most elements' outer s, or in no orbital, as between the atoms. Most metals' empty p shells aren't projected on, so their neighbours' counts and shares take in part of that weight.", "The remaining notes are on the crystal's structure and ground state.", "The gap in r²SCAN+rVV10 is typically 20 to 30% too narrow, by our tests."], "structure": {"cell": {"a": 3.222, "b": 5.346, "c": 7.296, "alpha": 111.29, "beta": 102.99, "gamma": 81.61}, "sites": [["Li", "2i", 0.1818, 0.1871, 0.3638], ["H", "2i", 0.0901, 0.7107, 0.0356], ["C", "2i", 0.1608, 0.6424, 0.2872], ["O", "2i", 0.1822, 0.8038, 0.1859], ["O", "2i", 0.0487, 0.4061, 0.1919], ["O", "2i", 0.2544, 0.7431, 0.4746]], "relaxed_in": "r²SCAN+rVV10", "starting_structure": "a guess, made by putting other elements into another crystal's structure, and relaxing or resizing it with learned potentials"}, "values": {"filled_shells": {"H 1s": {"electrons_per_atom": 0.4, "centre_eV": -8.5, "lower_mark_eV": -9.9, "upper_mark_eV": -4.0}, "C 2p": {"electrons_per_atom": 1.4, "centre_eV": -6.01, "lower_mark_eV": -8.4, "upper_mark_eV": -4.9}, "O 2p": {"electrons_per_atom": 4.8, "centre_eV": -3.39, "lower_mark_eV": -7.8, "upper_mark_eV": -0.7}}, "shares_within_0.3_eV_of_the_valence_band_top_percent": {"O 2p": 99, "the rest": 1}, "shares_within_0.3_eV_of_the_conduction_band_bottom_percent": {"C 2p": 45, "O 2p": 36, "the rest": 19}, "shares_of_the_highest_filled_state_percent": {"O 2p": 99, "the rest": 1}, "shares_of_the_lowest_empty_state_percent": {"C 2p": 42, "O 2p": 36, "the rest": 22}}, "ground_state": {"method": "r²SCAN+rVV10", "program": "our DFT code", "energy_above_hull_meV_per_atom": 0, "magnetic_order": "none"}, "repeats": [{"of": "the analysis of the shells", "report": ["Our own script projected VASP's r²SCAN+rVV10 states of our DFT code's structure on free atoms' orbitals, made orthogonal by Löwdin's method, so counts and shares are approximate.", "Filled states per atom, of the shells that this analysis covers, with their centre, and in brackets their mean energies around the 10% and the 90% mark: H 1s, 0.4 electrons at −8.49 eV (−9.88 to −3.95); C 2p, 1.4 electrons at −6.02 eV (−8.34 to −4.87); O 2p, 4.8 electrons at −3.40 eV (−7.87 to −0.74).", "Energies are from the valence-band top, and states are counted down to −12 eV. A shell may have gaps between its marks, and a little weight in a distant band can pull either one far out."]}, {"of": "the analysis of the band edges", "report": ["Our own script projected VASP's r²SCAN+rVV10 states of our DFT code's structure on free atoms' orbitals, made orthogonal by Löwdin's method, so counts and shares are approximate.", "States within 0.3 eV of the valence-band top: 99% O 2p. The highest filled state itself is 99% O 2p.", "States within 0.3 eV of the conduction-band bottom: 45% C 2p, 36% O 2p and 19% in other orbitals. The lowest empty state itself is 42% C 2p, 36% O 2p and 22% in other orbitals.", "The analysis covers only H 1s, C 2p and O 2p, so any other shell, such as the s of Li, counts among the other orbitals, however large its part."]}], "run_times": {"this_property": ["Our DFT code, r²SCAN+rVV10 single point with density of states (12 atoms, 160 k-points, 1,782-point k-mesh for the density of states): 33 s on 16 vCPUs (Intel Xeon)."]}}